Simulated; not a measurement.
{"formula": "Nb4SiSe8", "space_group": "R3m", "property": "phonon spectrum", "method": {"name": "harmonic phonons by finite displacements in r²SCAN", "program": "The DFT code for the forces and phonopy 4.13 for the interpolation, with our own scripts for the force constants and sums", "known_error": "In our tests of r²SCAN on magnetic insulators, mostly with a U, the highest optical frequency at Γ, without any longitudinal shift, was typically 1% from the measured one and at worst 35% (17 crystals), and the entropy, which lacks the spins' part, up to 22% too low (4)."}, "notes": ["The force constants are from frozen waves at 4 distinct wavevectors, on a superlattice that is at least 14 Å across.", "The LO–TO splitting is from Born charges and ε∞ found by perturbation theory with PBEsol+U, on the crystal as relaxed in PBEsol+U, with a U of 3.5 eV on Nb, so the longitudinal modes and the highest frequency are less sure than the rest.", "The optical frequencies at Γ are without the shift of the longitudinal modes.", "The sums over the modes are given whether or not the crystal survives to each temperature, and leave out anharmonicity, thermal expansion and the spins' part.", "An instability between the calculated wavevectors could be missed, as could a weak one to a uniform strain.", "The Debye temperature is that of a Debye spectrum with the same mean frequency, and can lie far from the usual one, which rests on the sound waves.", "The dispersion's lines are in the reciprocal axes of the conventional cell, and run from Γ up to the wave that doubles the primitive cell. A point with * is interpolated, which is least sure for the lowest branches, and can make a real mode imaginary. At ζ = 0 the longitudinal modes have their shift for that direction.", "Wavevectors q are in the reciprocal axes of the conventional cell.", "The remaining notes are on the crystal's structure and ground state.", "r²SCAN can choose the wrong magnetic order, or give one to a crystal that really has none."], "caution": "The crystal's structure or ground state is in some doubt; see the notes after the results.", "values": {"has_imaginary_modes": false, "highest_frequency_cm-1": 366, "optical_frequencies_at_gamma_cm-1": [83, 83, 84, 111, 111, 118, 118, 119, 128, 130, 130, 137, 137, 142, 150, 150, 182, 182, 184, 201, 212, 212, 218, 221, 224, 224, 242, 247, 247, 284, 301, 314, 314, 348, 362, 362], "highest_longitudinal_frequency_at_gamma_cm-1": 366, "frequencies_at_zone_boundary_cm-1": {"q = (0, 0, 3/2)": [54, 54, 79, 79, 81, 96, 103, 103, 114, 114, 128, 130, 130, 130, 144, 144, 145, 159, 159, 171, 171, 173, 191, 211, 211, 211, 221, 225, 225, 241, 251, 251, 280, 306, 312, 312, 347, 352, 352], "q = (1/2, 0, 1/2)": [55, 56, 73, 74, 80, 99, 103, 111, 117, 119, 123, 125, 132, 137, 137, 143, 150, 154, 160, 166, 172, 173, 190, 212, 214, 215, 220, 222, 228, 244, 246, 249, 279, 296, 312, 320, 340, 352, 360], "q = (0, 1/2, 1)": [64, 65, 83, 85, 89, 90, 98, 114, 115, 121, 123, 125, 128, 139, 143, 144, 148, 150, 159, 165, 171, 171, 187, 210, 212, 214, 220, 223, 229, 244, 246, 255, 278, 297, 312, 316, 337, 347, 361]}, "dispersion_cm-1": {"(ζ, 0, 0)": {"ζ = 0": [0, 0, 0, 83, 83, 84, 111, 111, 118, 119, 119, 128, 130, 130, 137, 137, 142, 150, 150, 182, 183, 184, 201, 212, 212, 218, 221, 224, 225, 242, 247, 247, 284, 301, 314, 316, 348, 362, 366], "ζ = 3/4*": [52, 58, 80, 82, 86, 87, 101, 106, 113, 120, 126, 128, 129, 133, 140, 143, 149, 156, 157, 169, 173, 174, 191, 212, 212, 213, 221, 224, 227, 242, 249, 251, 279, 301, 312, 316, 344, 352, 356], "ζ = 3/2": [64, 65, 83, 85, 89, 90, 98, 114, 115, 121, 123, 125, 128, 139, 143, 144, 148, 150, 159, 165, 171, 171, 187, 210, 212, 214, 220, 223, 229, 244, 246, 255, 278, 297, 312, 316, 337, 347, 361]}, "(ζ, ζ, 0)": {"ζ = 0": [0, 0, 0, 83, 83, 84, 111, 111, 118, 119, 119, 128, 130, 130, 137, 137, 142, 150, 150, 182, 183, 184, 201, 212, 212, 218, 221, 224, 225, 242, 247, 247, 284, 301, 314, 316, 348, 362, 366], "ζ = 1/3*": [63, 71, 78, 82, 85, 87, 106, 113, 115, 118, 121, 126, 131, 138, 138, 146, 148, 151, 162, 166, 167, 173, 187, 211, 213, 214, 220, 222, 229, 245, 246, 252, 278, 296, 312, 318, 339, 352, 357], "ζ = 1/2": [64, 65, 83, 85, 89, 90, 98, 114, 115, 121, 123, 125, 128, 139, 143, 144, 148, 150, 159, 165, 171, 171, 187, 210, 212, 214, 220, 223, 229, 244, 246, 255, 278, 297, 312, 316, 337, 347, 361]}, "(0, 0, ζ)": {"ζ = 0": [0, 0, 0, 83, 83, 84, 111, 111, 118, 118, 120, 128, 130, 130, 137, 137, 143, 150, 150, 182, 182, 184, 201, 212, 212, 218, 221, 224, 224, 242, 247, 247, 285, 303, 314, 314, 353, 362, 362], "ζ = 3/4*": [34, 34, 62, 83, 85, 85, 106, 106, 116, 116, 127, 128, 128, 129, 143, 143, 144, 153, 153, 177, 177, 178, 196, 212, 212, 214, 221, 225, 225, 241, 249, 249, 282, 304, 313, 313, 350, 357, 357], "ζ = 3/2": [54, 54, 79, 79, 81, 96, 103, 103, 114, 114, 128, 130, 130, 130, 144, 144, 145, 159, 159, 171, 171, 173, 191, 211, 211, 211, 221, 225, 225, 241, 251, 251, 280, 306, 312, 312, 347, 352, 352]}}, "density_of_states": {"bin_width_cm-1": 20, "percent_of_modes": [0, 1, 3, 4, 9, 9, 13, 10, 8, 3, 9, 6, 8, 2, 3, 6, 1, 6, 1]}, "mean_frequency_cm-1": 184, "mean_frequency_by_element_cm-1": {"Nb": 192, "Si": 318, "Se": 163}, "debye_temperature_of_the_mean_frequency_K": 352, "widest_gap_cm-1": 23, "branch_groups": [{"branches": 23, "range_cm-1": [0, 201], "kinetic_energy_percent": {"Se": 78, "Nb": 20}}, {"branches": 6, "range_cm-1": [210, 229], "kinetic_energy_percent": {"Nb": 57, "Se": 43}}, {"branches": 3, "range_cm-1": [241, 255], "kinetic_energy_percent": {"Nb": 67, "Se": 33}}, {"branches": 1, "range_cm-1": [278, 285], "kinetic_energy_percent": {"Nb": 52, "Se": 48}}, {"branches": 3, "range_cm-1": [296, 320], "kinetic_energy_percent": {"Se": 55, "Nb": 43}}, {"branches": 3, "range_cm-1": [337, 366], "kinetic_energy_percent": {"Si": 84, "Se": 13}}], "zero_point_energy_meV_per_atom": 34.1, "vibrational_free_energy_meV_per_atom": {"50 K": 34, "100 K": 30, "200 K": 13, "298 K": -15, "600 K": -144, "1000 K": -373}, "vibrational_entropy_J_per_K_mol_atoms": {"50 K": 2.9, "100 K": 10.2, "200 K": 22.9, "298 K": 31.8, "600 K": 48.5, "1000 K": 61.1}, "isochoric_heat_capacity_J_per_K_mol_atoms": {"50 K": 6.4, "100 K": 14.7, "200 K": 21.2, "298 K": 23.1, "600 K": 24.5, "1000 K": 24.8}, "isochoric_specific_heat_at_298_K_J_per_g_K": 0.291, "mean_on_site_force_constant_N_per_m": {"Nb": 236, "Si": 178, "Se": 145}, "rms_displacement_along_one_axis_at_298_K_Å": {"Nb": 0.076, "Si": 0.079, "Se": 0.084}, "rms_displacement_along_one_axis_at_0_K_Å": {"Nb": 0.035, "Si": 0.048, "Se": 0.04}, "rms_displacement_by_axis_at_298_K_Å": {"Nb": {"c": 0.078, "perpendicular to c": 0.075}, "Si": {"c": 0.08, "perpendicular to c": 0.079}, "Se": {"c": 0.083, "perpendicular to c": 0.084}}}, "structure": {"cell": {"a": 7.468, "c": 17.825}, "sites": [["Nb", "3a", 0, 0, 0], ["Nb", "9b", 0.1397, 0.8603, 0.8764], ["Si", "3a", 0, 0, 0.4119], ["Se", "3a", 0, 0, 0.2792], ["Se", "3a", 0, 0, 0.776], ["Se", "9b", 0.1496, 0.8504, 0.6163], ["Se", "9b", 0.1591, 0.8409, 0.116]], "relaxed_in": "r²SCAN", "starting_structure": "a guess, made by putting other elements into a structure that a learned potential had relaxed, and scaling its cell"}, "ground_state": {"method": "r²SCAN", "program": "dft", "energy_above_hull_meV_per_atom": 62, "magnetic_order": "antiferromagnetic"}, "notes_on_the_results": {"notes": ["The zone's boundary is listed only where a wave doubles the cell. The softest mode there has 57% of its kinetic energy on Se and 42% on Nb, and moves the atoms mostly perpendicular to c.", "The forces are those of its calculated antiferromagnetic order at 0 K.", "The remaining notes are on the crystal's structure and ground state.", "The crystal's relaxation began in space group F-43m with 13 atoms in the primitive cell, and didn't keep that symmetry.", "Without a U, the gap in r²SCAN of a compound with moments on an open d shell can be several times too narrow."]}, "run_times": {"this_property": ["r²SCAN single point, 77 runs (spin-polarised): from 33 s to 2.8 min (both of those: 26 atoms, 108 k-points) on 16 vCPUs (AMD EPYC), summing to 2.4 h.", "PBEsol+U single point (26 atoms, 25 k-points, spin-polarised): 20 s on 4 vCPUs (AMD EPYC).", "PBEsol+U single point, 2 runs (26 atoms, spin-polarised): 24 s (108 k-points) and 28 s (128 k-points) on 16 vCPUs (AMD EPYC).", "PBEsol+U relaxation (26 atoms, 32 k-points, spin-polarised, 7 steps): 37 s on 16 vCPUs (AMD EPYC).", "PBEsol+U single point with band energies, 4 runs (26 atoms, 108 k-points, spin-polarised): from 26 s (bands at 7 k-points) to 67 s (bands at 40 k-points) on 16 vCPUs (AMD EPYC), summing to 2.9 min.", "PBEsol+U DFPT permittivity and Born charges with their ground state (26 atoms, 108 k-points, further k-points of its own for the field's response, spin-polarised): 3.9 min on 16 vCPUs (AMD EPYC).", "phonopy, phonon spectrum and thermal properties from given force constants (13 atoms): 3 s on 4 vCPUs (AMD EPYC).", "phonopy, phonon density of states from given force constants (13 atoms): 2 s on 4 vCPUs (AMD EPYC).", "phonopy, phonon dispersion from given force constants (13 atoms): 2 s on 4 vCPUs (AMD EPYC).", "Together these used 41 vCPU-hours."]}}